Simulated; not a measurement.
{"material": "Fm-3m TiC(100) on C2/m As₂Te₃(001)", "family": "metals on semiconductors and insulators", "design": {"substrate": "As2Te3", "film": "TiC", "fit": 1}, "method": "One abrupt interface between two stoichiometric slabs in vacuum, at 0 K, with the film strained to the substrate. Indices are on the axes of each space group's standard setting. Each crystal was relaxed beforehand in r²SCAN+rVV10 in VASP. The learned potential PET-MAD ranked its faces and endings, and with D3 chose the arrangement, and but for magnetic metals and some other magnets set the film's thinning and inner displacements and each slab's far face, which DFT holds as they are. r²SCAN+rVV10 in our DFT code (PAW, 480 eV, dipole correction) relaxed up to 6 Å on each side of the interface, and the same atoms of each slab alone, for up to three pairs of endings. The values are those of the pair with the highest work of separation less the cost of its two cuts, which is the potential's less what the bare slabs gain in DFT. Band edges are those of the unstrained bulk crystals in HSE06, plus any spin–orbit shift from r²SCAN in VASP, lined up by the atoms' potentials in each slab's middle, and followed to the interface along any field there.", "check_against_measurements": {"summary": "The barriers were compared with published measurements on 249 pairs, whatever face was measured and with a pair's two barriers related by its measured gap, and were 0.45 eV off for electrons and 0.53 for holes (root mean square), with the largest misses on wide gaps. Their differences between two substrates under one metal beat predicting none, though for electrons only narrowly without the gaps of over 5 eV, but those between two metals on one substrate didn't: they were 0.44 eV off against 0.38, though 70% of those measured at 0.2 eV or more had the right sign. The works were compared with those of 62 pairs, mostly from liquid drops on ceramics or glass and then raised by 28% (the median by which the solid metals' calculated surface energies exceed their liquids' measured surface tensions), and were 0.76 J/m² too high on average, most of all on nitrides, SiC and diamond, and their differences were worse than predicting none (1.04 against 0.54 J/m²). The dipole is unchecked. Where two metals' barriers were calculated to differ by 0.65 eV or more, the measured difference was typically a third of that, so a ranking of metals is the calculation's, and may not hold in real contacts. The 25 electron barriers that were calculated at 0.6 eV or less, with 1.5 eV or more for holes, were 0.5 eV too low on average. About a fifth of the library was added after this comparison: most of its magnets, ordered alloys and semimetals, every crystal of over 24 atoms, and those with Pr, Nd or a noble gas. Eleven electron barriers with those metals, seven of them Cr's, were then 0.77 eV off, or 0.43 without Cr on BN, which was 2.2 eV too low. Three more were stopped unfinished.", "properties": {"electron barrier": {"bar": "missed, with an error in a change of substrate of 0.63 eV, against a bar of 0.40 and 1.31 for predicting no change", "least_change_taken_as_resolved": "0.65 eV"}, "hole barrier": {"bar": "missed, with an error in a change of substrate of 0.80 eV, against a bar of 0.40 and 1.71 for predicting no change", "least_change_taken_as_resolved": "0.8 eV"}}, "failed": {"a barrier's change between two metals on one substrate": "an error of 0.44 eV, against a bar of 0.40 and 0.38 for predicting no change", "work of separation": "an error in a change of 1.04 J/m², against a bar of 0.45 and 0.54 for predicting no change"}}, "warnings": ["Spin–orbit coupling may close or invert As₂Te₃'s gap, which these edges don't allow for, so they may be out by a few tenths of an eV.", "Nothing tests how far the two crystals would react in time, or whether this interface could be grown. Other faces, endings or oxygen contents can give very different values."], "caution": "Some of these results are doubtful; see the notes after them.", "substrate": {"formula": "As2Te3", "space_group": "C2/m", "lattice_lengths_A": [14.653, 4.022, 10.022], "face": "(001)", "cells_in_the_ending": 1, "outer_planes_before_relaxing": "As, Te at 1.0 Å, Te at 1.5 Å, As at 3.0 Å", "on_the_relaxed_bare_face": "each element's outermost atom lies at a depth of 0.0 Å for As and 0.8 Å for Te", "hse06_gap_eV": 0.67, "r2scan_rvv10_gap_without_spin_orbit_coupling_eV": 0.57, "spin_orbit_coupling_included": true, "bare_ionisation_energy_eV": 4.89, "bare_electron_affinity_eV": 4.23}, "film": {"formula": "TiC", "space_group": "Fm-3m", "lattice_lengths_A": [4.326, 4.326, 4.326], "face": "(100)", "cells_in_the_ending": 1, "outer_planes_before_relaxing": "TiC, TiC at 2.2 Å", "on_the_relaxed_bare_face": "each element's outermost atom lies at a depth of 0.0 Å for C and 0.1 Å for Ti", "note": "The lattice lengths are the unstrained crystal's, and the bare levels the strained film's.", "bare_work_function_eV": 4.57}, "fit": "13 cells of TiC(100) on 4 of As₂Te₃(001), with [01-2] along [130], in 117.9 Å² and 276 atoms; the film is strained by −0.7% and −2.5% in the plane and +0.9% along its normal", "values": {"electron_barrier_eV": 0.41, "hole_barrier_eV": 0.26, "work_of_separation_J_per_m2": 0.56, "shortest_distance_across_A": 1.94, "interface_dipole_eV": -0.07}, "standard_errors": {}, "definitions": {"electron_barrier_eV": "The substrate's conduction edge less the Fermi level.", "hole_barrier_eV": "The Fermi level less the substrate's valence edge.", "work_of_separation_J_per_m2": "The energy to part the interface into two relaxed slabs, with the film still strained.", "shortest_distance_across_A": "The shortest distance between an atom of the substrate and one of the film.", "interface_dipole_eV": "How far joining raises the film's levels against the substrate's, from where a common vacuum level puts them."}, "search": ["the learned potential PET-MAD, with D3's dispersion, relaxed 32 placings, and has a work of separation of 0.77 J/m² for this one", "As₂Te₃ ends, before relaxing and in one cell of its face, in As, Te at 1.0 Å, Te at 1.5 Å, As at 3.0 Å", "TiC ends, before relaxing and in one cell of its face, in TiC, TiC at 2.2 Å"], "other_endings": [], "bonding": "shortest distance across 1.94 Å (C–As, the film's atom first); contacts within 1.17 times their covalent radii and 0.7 Å of both atoms' shortest: C–As 0.8 per nm² at 1.94 Å, Ti–As 2.5 per nm² at 2.61–2.80 Å, Ti–Te 2.5 per nm² at 3.20–3.41 Å", "structure": {"cell_A": [[-6.032, 7.327, 0.0], [-10.054, -7.327, 0.0], [0.0, 0.0, 56.0]], "symbols": "As Te Te As Te Te As Te Te As As Te Te As Te Te As Te Te As As Te Te As Te Te As Te Te As As Te Te As Te Te As Te Te As As Te Te As Te Te As Te Te As As Te Te As Te Te As Te Te As As Te Te As Te Te As Te Te As As Te Te As Te Te As Te Te As As Te Te As Te Te As Te Te As As Te Te As Te Te As Te Te As As Te Te As Te Te As Te Te As As Te Te As Te Te As Te Te As Ti C Ti C Ti C Ti C Ti C Ti C Ti C Ti C Ti C Ti C Ti C Ti C Ti C Ti C Ti C Ti C Ti C Ti C Ti C Ti C Ti C Ti C Ti C Ti C Ti C Ti C Ti C Ti C Ti C Ti C Ti C Ti C Ti C Ti C Ti C Ti C Ti C Ti C Ti C Ti C Ti C Ti C Ti C Ti C Ti C Ti C Ti C Ti C Ti C Ti C Ti C Ti C Ti C Ti C Ti C Ti C Ti C Ti C Ti C Ti C Ti C Ti C Ti C Ti C Ti C Ti C Ti C Ti C Ti C Ti C Ti C Ti C Ti C Ti C Ti C Ti C Ti C Ti C", "substrate_atoms": 120, "positions_from_the_learned_potential_A": [[-4.01, -0.35, 7.15], [-12.06, 2.1, 8.0], [-6.02, -1.42, 8.59], [-10.06, 1.3, 9.97], [-10.05, 3.81, 11.07], [-12.07, 0.3, 11.72], [-12.06, 2.82, 12.82], [-6.03, -1.88, 14.28], [-10.05, 1.92, 14.75], [-10.05, 4.35, 15.78], [-12.06, 0.54, 17.03], [-6.03, -4.35, 18.06], [-6.03, -0.54, 18.53], [-10.05, 2.07, 19.99], [-4.02, -2.72, 21.07], [-12.06, 1.1, 21.72], [-6.03, -3.69, 22.81], [-6.03, -1.07, 24.27], [-10.05, 2.73, 24.74], [-4.02, -2.16, 25.77], [-12.06, 1.35, 27.02], [-6.03, -3.54, 28.05], [-10.05, 0.26, 28.52], [-10.05, 2.88, 29.98], [-4.0, -1.93, 31.09], [-12.13, 1.91, 31.69], [-6.07, -2.89, 32.78], [-5.98, -0.12, 34.04], [-10.06, 3.32, 34.74], [-4.29, -1.54, 35.53], [-6.02, 6.98, 7.15], [-8.04, 2.1, 8.0], [-2.0, -1.42, 8.59], [-6.04, 1.3, 9.97], [-6.03, 3.81, 11.07], [-8.04, 0.3, 11.72], [-8.04, 2.82, 12.82], [-8.04, 5.44, 14.28], [-6.03, 1.92, 14.75], [-6.03, 4.35, 15.78], [-8.04, 0.54, 17.03], [-8.04, 2.98, 18.06], [-2.01, -0.54, 18.53], [-6.03, 2.07, 19.99], [-6.03, 4.61, 21.07], [-8.04, 1.1, 21.72], [-8.04, 3.63, 22.81], [-2.01, -1.07, 24.27], [-6.03, 2.73, 24.74], [-6.03, 5.16, 25.77], [-8.04, 1.35, 27.02], [-8.04, 3.79, 28.05], [-6.03, 0.26, 28.52], [-6.03, 2.88, 29.98], [-6.04, 5.4, 31.1], [-8.02, 1.91, 31.73], [-8.02, 4.32, 32.99], [-2.19, -0.26, 34.71], [-6.1, 3.44, 34.91], [-5.97, 5.95, 35.84], [-12.05, -0.35, 7.15], [-4.02, 2.1, 8.0], [-14.06, -1.42, 8.59], [-2.01, 1.3, 9.97], [-12.06, -3.52, 11.07], [-4.02, 0.3, 11.72], [-4.02, 2.82, 12.82], [-14.08, -1.88, 14.28], [-2.01, 1.92, 14.75], [-12.06, -2.97, 15.78], [-4.02, 0.54, 17.03], [-4.02, 2.98, 18.06], [-14.08, -0.54, 18.53], [-2.01, 2.07, 19.99], [-12.06, -2.72, 21.07], [-4.02, 1.1, 21.72], [-4.02, 3.63, 22.81], [-14.08, -1.07, 24.27], [-12.06, -4.6, 24.74], [-12.06, -2.16, 25.77], [-4.02, 1.35, 27.02], [-4.02, 3.79, 28.05], [-2.01, 0.26, 28.52], [-12.06, -4.44, 29.98], [-12.08, -1.95, 31.12], [-3.99, 1.94, 31.76], [-4.02, 4.41, 32.89], [-13.94, -0.05, 34.47], [-11.98, -3.75, 34.75], [-11.83, -1.23, 35.47], [-8.03, -0.35, 7.15], [-10.05, -5.22, 8.0], [-10.04, -1.42, 8.59], [-14.08, 1.3, 9.97], [-8.04, -3.52, 11.07], [-10.06, -7.03, 11.72], [-10.05, -4.5, 12.82], [-10.05, -1.88, 14.28], [-8.04, -5.41, 14.75], [-8.04, -2.97, 15.78], [-10.05, -6.78, 17.03], [-10.05, -4.35, 18.06], [-10.05, -0.54, 18.53], [-8.04, -5.25, 19.99], [-8.04, -2.72, 21.07], [-10.05, -6.23, 21.72], [-10.05, -3.69, 22.81], [-10.05, -1.07, 24.27], [-8.04, -4.6, 24.74], [-8.04, -2.16, 25.77], [-10.05, -5.97, 27.02], [-10.05, -3.54, 28.05], [-14.08, 0.26, 28.52], [-8.04, -4.44, 29.98], [-8.01, -1.92, 31.04], [-10.03, -5.45, 31.75], [-10.08, -2.92, 32.78], [-10.12, -0.11, 33.79], [-8.0, -3.41, 34.99], [-8.13, -0.85, 35.43], [-13.22, -0.25, 48.74], [-11.29, -1.09, 48.85], [-11.29, -1.09, 46.63], [-13.22, -0.25, 46.65], [-13.22, -0.24, 44.47], [-11.29, -1.09, 44.48], [-11.28, -1.09, 42.31], [-13.22, -0.25, 42.31], [-13.22, -0.24, 40.16], [-11.28, -1.09, 40.15], [-11.28, -1.08, 38.05], [-13.22, -0.24, 38.01], [-5.95, 5.95, 48.74], [-14.07, -2.22, 48.85], [-14.07, -2.22, 46.63], [-5.95, 5.95, 46.65], [-5.95, 5.95, 44.47], [-14.07, -2.22, 44.48], [-14.07, -2.22, 42.31], [-5.95, 5.95, 42.29], [-5.96, 5.95, 40.18], [-14.09, -2.21, 40.12], [-14.02, -2.24, 38.07], [-5.93, 5.96, 37.69], [-11.05, -5.88, 48.74], [-15.15, 0.6, 48.85], [-15.15, 0.6, 46.63], [-11.05, -5.88, 46.65], [-11.05, -5.88, 44.47], [-15.15, 0.6, 44.48], [-15.16, 0.6, 42.31], [-11.06, -5.89, 42.3], [-11.06, -5.89, 40.13], [-15.16, 0.58, 40.11], [-15.12, 0.66, 38.03], [-11.05, -5.88, 37.95], [-12.14, -3.06, 48.74], [-10.2, -3.91, 48.85], [-10.2, -3.91, 46.63], [-12.14, -3.06, 46.65], [-12.14, -3.06, 44.47], [-10.2, -3.91, 44.48], [-10.2, -3.91, 42.31], [-12.14, -3.06, 42.3], [-12.13, -3.06, 40.17], [-10.2, -3.91, 40.12], [-10.21, -3.91, 38.03], [-12.14, -3.05, 37.99], [-8.73, 4.83, 48.74], [-6.8, 3.98, 48.85], [-6.8, 3.98, 46.63], [-8.73, 4.83, 46.65], [-8.73, 4.83, 44.47], [-6.8, 3.98, 44.48], [-6.81, 3.98, 42.3], [-8.73, 4.83, 42.29], [-8.73, 4.83, 40.12], [-6.8, 3.99, 40.08], [-6.82, 3.92, 37.95], [-8.73, 4.83, 37.93], [-3.78, 0.32, 48.74], [-1.85, -0.53, 48.85], [-1.85, -0.53, 46.63], [-3.78, 0.32, 46.65], [-3.78, 0.32, 44.47], [-1.85, -0.53, 44.48], [-1.86, -0.53, 42.3], [-3.78, 0.32, 42.29], [-3.78, 0.32, 40.15], [-1.84, -0.54, 40.09], [-1.9, -0.49, 37.95], [-3.79, 0.33, 37.96], [-4.87, 3.14, 48.74], [-2.93, 2.29, 48.85], [-2.93, 2.29, 46.63], [-4.87, 3.13, 46.65], [-4.87, 3.14, 44.47], [-2.93, 2.29, 44.48], [-2.93, 2.29, 42.3], [-4.87, 3.14, 42.3], [-4.88, 3.14, 40.14], [-2.93, 2.29, 40.13], [-2.93, 2.3, 38.04], [-4.85, 3.14, 37.98], [-5.49, -3.63, 48.74], [-9.59, 2.85, 48.85], [-9.59, 2.85, 46.63], [-5.49, -3.63, 46.65], [-5.49, -3.63, 44.47], [-9.58, 2.85, 44.48], [-9.58, 2.86, 42.3], [-5.48, -3.63, 42.3], [-5.48, -3.62, 40.15], [-9.58, 2.86, 40.1], [-9.6, 2.86, 37.96], [-5.49, -3.62, 37.96], [-6.57, -0.81, 48.74], [-4.64, -1.65, 48.85], [-4.64, -1.65, 46.63], [-6.57, -0.81, 46.65], [-6.57, -0.81, 44.47], [-4.63, -1.66, 44.48], [-4.63, -1.66, 42.31], [-6.57, -0.81, 42.3], [-6.58, -0.81, 40.15], [-4.63, -1.65, 40.14], [-4.66, -1.65, 38.06], [-6.56, -0.82, 37.95], [-7.65, 2.01, 48.74], [-5.72, 1.16, 48.85], [-5.72, 1.16, 46.63], [-7.65, 2.01, 46.65], [-7.65, 2.01, 44.47], [-5.72, 1.16, 44.48], [-5.72, 1.17, 42.3], [-7.65, 2.01, 42.29], [-7.66, 2.01, 40.13], [-5.72, 1.16, 40.12], [-5.71, 1.16, 38.05], [-7.65, 2.0, 37.92], [-8.27, -4.75, 48.74], [-12.37, 1.73, 48.85], [-12.37, 1.73, 46.63], [-8.27, -4.76, 46.65], [-8.27, -4.75, 44.47], [-12.37, 1.73, 44.48], [-12.37, 1.73, 42.31], [-8.27, -4.76, 42.3], [-8.27, -4.75, 40.15], [-12.36, 1.73, 40.13], [-12.36, 1.73, 38.07], [-8.27, -4.78, 37.98], [-9.35, -1.94, 48.74], [-7.42, -2.78, 48.85], [-7.42, -2.78, 46.63], [-9.35, -1.94, 46.65], [-9.35, -1.94, 44.47], [-7.42, -2.78, 44.48], [-7.42, -2.78, 42.31], [-9.35, -1.94, 42.3], [-9.35, -1.93, 40.15], [-7.42, -2.78, 40.12], [-7.42, -2.8, 38.0], [-9.37, -1.94, 37.96], [-10.44, 0.88, 48.74], [-8.5, 0.04, 48.85], [-8.5, 0.04, 46.63], [-10.44, 0.88, 46.65], [-10.44, 0.88, 44.47], [-8.5, 0.04, 44.48], [-8.5, 0.04, 42.3], [-10.43, 0.88, 42.3], [-10.43, 0.89, 40.14], [-8.5, 0.04, 40.11], [-8.5, 0.03, 38.0], [-10.44, 0.88, 37.92]], "relaxed_positions_A": [[-4.01, -0.35, 7.15], [-12.06, 2.1, 8.0], [-6.02, -1.42, 8.59], [-10.06, 1.3, 9.97], [-10.05, 3.81, 11.07], [-12.07, 0.3, 11.72], [-12.06, 2.82, 12.82], [-6.03, -1.88, 14.28], [-10.05, 1.92, 14.75], [-10.05, 4.35, 15.78], [-12.06, 0.54, 17.03], [-6.03, -4.35, 18.06], [-6.03, -0.54, 18.53], [-10.05, 2.07, 19.99], [-4.02, -2.72, 21.07], [-12.06, 1.1, 21.72], [-6.03, -3.69, 22.81], [-6.03, -1.07, 24.27], [-10.05, 2.73, 24.74], [-4.02, -2.16, 25.77], [-12.06, 1.35, 27.02], [-6.03, -3.54, 28.05], [-10.05, 0.26, 28.52], [-10.05, 2.88, 29.98], [-3.98, -1.94, 31.08], [-12.12, 1.92, 31.68], [-6.06, -2.89, 32.73], [-5.98, -0.15, 33.99], [-10.08, 3.32, 34.68], [-4.26, -1.55, 35.52], [-6.02, 6.98, 7.15], [-8.04, 2.1, 8.0], [-2.0, -1.42, 8.59], [-6.04, 1.3, 9.97], [-6.03, 3.81, 11.07], [-8.04, 0.3, 11.72], [-8.04, 2.82, 12.82], [-8.04, 5.44, 14.28], [-6.03, 1.92, 14.75], [-6.03, 4.35, 15.78], [-8.04, 0.54, 17.03], [-8.04, 2.98, 18.06], [-2.01, -0.54, 18.53], [-6.03, 2.07, 19.99], [-6.03, 4.61, 21.07], [-8.04, 1.1, 21.72], [-8.04, 3.63, 22.81], [-2.01, -1.07, 24.27], [-6.03, 2.73, 24.74], [-6.03, 5.16, 25.77], [-8.04, 1.35, 27.02], [-8.04, 3.79, 28.05], [-6.03, 0.26, 28.52], [-6.03, 2.88, 29.98], [-6.05, 5.39, 31.11], [-8.01, 1.9, 31.72], [-8.01, 4.3, 32.98], [-2.22, -0.27, 34.55], [-6.1, 3.39, 34.92], [-5.99, 5.92, 35.83], [-12.05, -0.35, 7.15], [-4.02, 2.1, 8.0], [-14.06, -1.42, 8.59], [-2.01, 1.3, 9.97], [-12.06, -3.52, 11.07], [-4.02, 0.3, 11.72], [-4.02, 2.82, 12.82], [-14.08, -1.88, 14.28], [-2.01, 1.92, 14.75], [-12.06, -2.97, 15.78], [-4.02, 0.54, 17.03], [-4.02, 2.98, 18.06], [-14.08, -0.54, 18.53], [-2.01, 2.07, 19.99], [-12.06, -2.72, 21.07], [-4.02, 1.1, 21.72], [-4.02, 3.63, 22.81], [-14.08, -1.07, 24.27], [-12.06, -4.6, 24.74], [-12.06, -2.16, 25.77], [-4.02, 1.35, 27.02], [-4.02, 3.79, 28.05], [-2.01, 0.26, 28.52], [-12.06, -4.44, 29.98], [-12.08, -1.94, 31.09], [-4.0, 1.97, 31.74], [-4.01, 4.46, 32.82], [-13.87, -0.04, 34.29], [-12.02, -3.75, 34.72], [-11.85, -1.22, 35.44], [-8.03, -0.35, 7.15], [-10.05, -5.22, 8.0], [-10.04, -1.42, 8.59], [-14.08, 1.3, 9.97], [-8.04, -3.52, 11.07], [-10.06, -7.03, 11.72], [-10.05, -4.5, 12.82], [-10.05, -1.88, 14.28], [-8.04, -5.41, 14.75], [-8.04, -2.97, 15.78], [-10.05, -6.78, 17.03], [-10.05, -4.35, 18.06], [-10.05, -0.54, 18.53], [-8.04, -5.25, 19.99], [-8.04, -2.72, 21.07], [-10.05, -6.23, 21.72], [-10.05, -3.69, 22.81], [-10.05, -1.07, 24.27], [-8.04, -4.6, 24.74], [-8.04, -2.16, 25.77], [-10.05, -5.97, 27.02], [-10.05, -3.54, 28.05], [-14.08, 0.26, 28.52], [-8.04, -4.44, 29.98], [-8.03, -1.92, 31.02], [-10.05, -5.45, 31.72], [-10.08, -2.93, 32.76], [-10.09, -0.15, 33.72], [-8.02, -3.43, 34.97], [-8.13, -0.87, 35.41], [-13.22, -0.25, 48.79], [-11.29, -1.1, 48.9], [-11.29, -1.1, 46.68], [-13.22, -0.25, 46.7], [-13.22, -0.25, 44.53], [-11.29, -1.1, 44.54], [-11.29, -1.1, 42.36], [-13.22, -0.25, 42.35], [-13.22, -0.25, 40.21], [-11.28, -1.1, 40.19], [-11.28, -1.09, 38.08], [-13.22, -0.24, 38.01], [-5.95, 5.95, 48.79], [-14.07, -2.23, 48.9], [-14.07, -2.23, 46.68], [-5.95, 5.94, 46.7], [-5.95, 5.95, 44.53], [-14.07, -2.23, 44.54], [-14.07, -2.23, 42.37], [-5.95, 5.94, 42.33], [-5.96, 5.94, 40.23], [-14.08, -2.22, 40.16], [-14.03, -2.24, 38.1], [-5.94, 5.94, 37.77], [-11.06, -5.89, 48.79], [-15.15, 0.59, 48.9], [-15.16, 0.59, 46.68], [-11.06, -5.89, 46.7], [-11.06, -5.89, 44.53], [-15.15, 0.59, 44.54], [-15.15, 0.59, 42.36], [-11.06, -5.89, 42.35], [-11.06, -5.89, 40.19], [-15.16, 0.58, 40.15], [-15.13, 0.63, 38.07], [-11.05, -5.88, 37.98], [-12.14, -3.07, 48.79], [-10.2, -3.92, 48.9], [-10.21, -3.92, 46.68], [-12.14, -3.07, 46.7], [-12.14, -3.07, 44.53], [-10.2, -3.92, 44.54], [-10.2, -3.92, 42.36], [-12.14, -3.07, 42.35], [-12.13, -3.07, 40.21], [-10.21, -3.92, 40.17], [-10.21, -3.92, 38.06], [-12.14, -3.07, 38.01], [-8.74, 4.82, 48.79], [-6.8, 3.97, 48.9], [-6.8, 3.97, 46.68], [-8.74, 4.82, 46.7], [-8.74, 4.82, 44.53], [-6.8, 3.97, 44.54], [-6.81, 3.97, 42.35], [-8.73, 4.82, 42.34], [-8.73, 4.82, 40.18], [-6.8, 3.98, 40.14], [-6.82, 3.92, 38.01], [-8.75, 4.81, 37.96], [-3.79, 0.31, 48.79], [-1.85, -0.54, 48.9], [-1.85, -0.53, 46.68], [-3.79, 0.31, 46.7], [-3.79, 0.31, 44.53], [-1.85, -0.54, 44.54], [-1.85, -0.53, 42.36], [-3.78, 0.31, 42.34], [-3.79, 0.31, 40.21], [-1.84, -0.54, 40.14], [-1.89, -0.51, 38.04], [-3.78, 0.33, 37.99], [-4.87, 3.13, 48.79], [-2.94, 2.28, 48.9], [-2.94, 2.28, 46.68], [-4.87, 3.13, 46.7], [-4.87, 3.13, 44.53], [-2.93, 2.28, 44.54], [-2.94, 2.28, 42.35], [-4.87, 3.13, 42.35], [-4.87, 3.13, 40.2], [-2.93, 2.28, 40.17], [-2.93, 2.29, 38.07], [-4.85, 3.11, 38.0], [-5.49, -3.64, 48.79], [-9.59, 2.85, 48.9], [-9.59, 2.85, 46.68], [-5.49, -3.64, 46.7], [-5.49, -3.63, 44.53], [-9.59, 2.85, 44.54], [-9.58, 2.85, 42.35], [-5.49, -3.64, 42.35], [-5.48, -3.64, 40.2], [-9.58, 2.84, 40.15], [-9.6, 2.84, 38.02], [-5.5, -3.64, 37.99], [-6.57, -0.82, 48.79], [-4.64, -1.66, 48.9], [-4.64, -1.66, 46.68], [-6.57, -0.82, 46.7], [-6.57, -0.82, 44.53], [-4.64, -1.66, 44.54], [-4.63, -1.66, 42.36], [-6.57, -0.82, 42.35], [-6.57, -0.82, 40.2], [-4.63, -1.66, 40.19], [-4.65, -1.66, 38.1], [-6.56, -0.82, 37.98], [-7.65, 2.0, 48.79], [-5.72, 1.16, 48.9], [-5.72, 1.16, 46.68], [-7.65, 2.0, 46.7], [-7.65, 2.0, 44.53], [-5.72, 1.15, 44.54], [-5.72, 1.16, 42.36], [-7.65, 2.0, 42.34], [-7.66, 2.0, 40.19], [-5.72, 1.15, 40.16], [-5.71, 1.15, 38.08], [-7.66, 1.99, 37.96], [-8.27, -4.76, 48.79], [-12.37, 1.72, 48.9], [-12.37, 1.72, 46.68], [-8.27, -4.76, 46.7], [-8.27, -4.76, 44.53], [-12.37, 1.72, 44.54], [-12.37, 1.72, 42.36], [-8.27, -4.76, 42.35], [-8.27, -4.75, 40.21], [-12.37, 1.72, 40.17], [-12.37, 1.72, 38.09], [-8.27, -4.78, 38.01], [-9.35, -1.94, 48.79], [-7.42, -2.79, 48.9], [-7.42, -2.79, 46.68], [-9.35, -1.95, 46.7], [-9.35, -1.94, 44.53], [-7.42, -2.79, 44.54], [-7.42, -2.79, 42.36], [-9.35, -1.94, 42.35], [-9.35, -1.94, 40.2], [-7.42, -2.79, 40.17], [-7.42, -2.81, 38.05], [-9.37, -1.96, 37.98], [-10.44, 0.87, 48.79], [-8.5, 0.03, 48.9], [-8.5, 0.03, 46.68], [-10.44, 0.87, 46.7], [-10.44, 0.87, 44.53], [-8.5, 0.03, 44.54], [-8.5, 0.03, 42.36], [-10.43, 0.87, 42.35], [-10.43, 0.87, 40.2], [-8.5, 0.03, 40.16], [-8.5, 0.02, 38.04], [-10.44, 0.87, 37.96]], "largest_force_eV_per_A": 0.054}, "notes_on_the_results": {"known_limit": "Against measurements of liquid metals on crystals with a gap, this method's works of separation did worse than predicting no change. They are those of ideal, clean faces, and can be many times the measured ones, above all on diamond, SiC and nitrides. Our DFT code often warns that a k-mesh, which is shifted off Γ, lacks the crystal's symmetry. For 107 bulk crystals with that warning, the HSE06 gaps were within 0.1 eV of VASP's. Its effect on the slabs is untested. "}, "run_times": ["structure search with the learned potential PET-MAD and D3 (276 atoms): 695 s on 16 vCPUs (AMD EPYC).", "r²SCAN+rVV10 potentials and edges of a bulk crystal in our DFT code (10 atoms): 6 s on 16 vCPUs (AMD EPYC).", "HSE06 band edges of a bulk crystal in our DFT code (10 atoms): 19 s on 16 vCPUs (AMD EPYC).", "r²SCAN+rVV10 relaxation of a slab in our DFT code, 3 runs (120 to 276 atoms): 201 to 1,837 s each on 16 vCPUs (AMD EPYC, Intel Xeon).", "r²SCAN+rVV10 single point of a slab in our DFT code (276 atoms): 929 s on 60 vCPUs (Intel Xeon).", "r²SCAN+rVV10 single point of a slab in our DFT code, 2 runs (120 to 156 atoms): 178 to 581 s each on 16 vCPUs (AMD EPYC)."]}